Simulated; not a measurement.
{"material": "P6₃/mmc Hf₂S(10-10) on P3₁21 BiPO₄(0001)", "family": "metals on semiconductors and insulators", "design": {"substrate": "BiPO4", "film": "Hf2S", "fit": 1}, "method": "One abrupt interface between two stoichiometric slabs in vacuum, at 0 K, with the film strained to the substrate. Indices are on the axes of each space group's standard setting. Each crystal was relaxed beforehand in r²SCAN+rVV10 in VASP. The learned potential PET-MAD ranked its faces and endings, and with D3 chose the arrangement, and but for magnetic metals and some other magnets set the film's thinning and inner displacements and each slab's far face, which DFT holds as they are. r²SCAN+rVV10 in our DFT code (PAW, 480 eV, dipole correction) relaxed up to 6 Å on each side of the interface, and the same atoms of each slab alone, for up to three pairs of endings. The values are those of the pair with the highest work of separation less the cost of its two cuts, which is the potential's less what the bare slabs gain in DFT. Band edges are those of the unstrained bulk crystals in HSE06, plus any spin–orbit shift, lined up by the atoms' potentials in each slab's middle, and followed to the interface along any field there. The spin–orbit shifts of BiPO₄ are HSE06's own, on that build. They're how far the whole zone's edges move, against the mean potential, when the coupling is turned on.", "check_against_measurements": {"summary": "The barriers were compared with published measurements on 249 pairs, whatever face was measured and with a pair's two barriers related by its measured gap, and were 0.45 eV off for electrons and 0.53 for holes (root mean square), with the largest misses on wide gaps. Their differences between two substrates under one metal beat predicting none, though for electrons only narrowly without the gaps of over 5 eV, but those between two metals on one substrate didn't: they were 0.44 eV off against 0.38, though 70% of those measured at 0.2 eV or more had the right sign. The works were compared with those of 62 pairs, mostly from liquid drops on ceramics or glass and then raised by 28% (the median by which the solid metals' calculated surface energies exceed their liquids' measured surface tensions), and were 0.76 J/m² too high on average, most of all on nitrides, SiC and diamond, and their differences were worse than predicting none (1.04 against 0.54 J/m²). The dipole is unchecked. Where two metals' barriers were calculated to differ by 0.65 eV or more, the measured difference was typically a third of that, so a ranking of metals is the calculation's, and may not hold in real contacts. The 25 electron barriers that were calculated at 0.6 eV or less, with 1.5 eV or more for holes, were 0.5 eV too low on average. About a fifth of the library was added after this comparison: most of its magnets, ordered alloys and semimetals, every crystal of over 24 atoms, and those with Pr, Nd or a noble gas. Eleven electron barriers with those metals, seven of them Cr's, were then 0.77 eV off, or 0.43 without Cr on BN, which was 2.2 eV too low. Three more were stopped unfinished.", "properties": {"electron barrier": {"bar": "missed, with an error in a change of substrate of 0.63 eV, against a bar of 0.40 and 1.31 for predicting no change", "least_change_taken_as_resolved": "0.65 eV"}, "hole barrier": {"bar": "missed, with an error in a change of substrate of 0.80 eV, against a bar of 0.40 and 1.71 for predicting no change", "least_change_taken_as_resolved": "0.8 eV"}}, "failed": {"a barrier's change between two metals on one substrate": "an error of 0.44 eV, against a bar of 0.40 and 0.38 for predicting no change", "work of separation": "an error in a change of 1.04 J/m², against a bar of 0.45 and 0.54 for predicting no change"}}, "known_limit": "Against measurements of liquid metals on crystals with a gap, this method's works of separation did worse than predicting no change. They are those of ideal, clean faces, and can be many times the measured ones, above all on diamond, SiC and nitrides.", "warnings": ["Nothing tests how far the two crystals would react in time, or whether this interface could be grown. Other faces, endings or oxygen contents can give very different values."], "caution": "Some of these results are doubtful; see the notes after them.", "substrate": {"formula": "BiPO4", "space_group": "P3_121", "lattice_lengths_A": [6.953, 6.953, 6.444], "face": "(0001)", "cells_in_the_ending": 2, "outer_planes_before_relaxing": "BiO₄, P₂ at 1.1 Å, Bi₂O₆ at 2.1 Å, O₂ at 2.4 Å", "on_the_relaxed_bare_face": "each element's outermost atom lies at a depth of 0.0 Å for O, 0.0 Å for Bi and 0.6 Å for P", "hse06_gap_eV": 4.91, "r2scan_rvv10_gap_without_spin_orbit_coupling_eV": 4.89, "spin_orbit_coupling_included": true, "bare_ionisation_energy_eV": 8.29, "bare_electron_affinity_eV": 3.38}, "film": {"formula": "Hf2S", "space_group": "P6_3/mmc", "lattice_lengths_A": [3.366, 3.366, 11.71], "face": "(10-10)", "cells_in_the_ending": 1, "outer_planes_before_relaxing": "S, Hf₂ at 1.0 Å, Hf₂ at 1.9 Å, S₂ at 2.9 Å (the cut goes through a plane of S₂, and leaves it partly filled, with S)", "on_the_relaxed_bare_face": "each element's outermost atom lies at a depth of 0.0 Å for S and 1.0 Å for Hf", "note": "The lattice lengths are the unstrained crystal's, and the bare levels the strained film's.", "bare_work_function_eV": 4.11}, "fit": "2 cells of Hf₂S(10-10) on 2 of BiPO₄(0001), with [1-210] along [1-210], in 83.7 Å² and 156 atoms; the film is strained by +3.3% and +2.8% in the plane and −2.4% along its normal", "values": {"electron_barrier_eV": 1.09, "hole_barrier_eV": 3.82, "work_of_separation_J_per_m2": 2.14, "shortest_distance_across_A": 2.0, "interface_dipole_eV": -0.35}, "standard_errors": {}, "definitions": {"electron_barrier_eV": "The substrate's conduction edge less the Fermi level.", "hole_barrier_eV": "The Fermi level less the substrate's valence edge.", "work_of_separation_J_per_m2": "The energy to part the interface into two relaxed slabs, with the film still strained.", "shortest_distance_across_A": "The shortest distance between an atom of the substrate and one of the film.", "interface_dipole_eV": "How far joining raises the film's levels against the substrate's, from where a common vacuum level puts them."}, "search": ["the learned potential PET-MAD, with D3's dispersion, relaxed 32 placings, and has a work of separation of 2.07 J/m² for this one", "BiPO₄(0001) is made neutral by a partly filled outer plane, and ends, before relaxing and in 2 cells of its face, in BiO₄, P₂ at 1.1 Å, Bi₂O₆ at 2.1 Å, O₂ at 2.4 Å", "Hf₂S ends, before relaxing and in one cell of its face, in S, Hf₂ at 1.0 Å, Hf₂ at 1.9 Å, S₂ at 2.9 Å (the cut goes through a plane of S₂, and leaves it partly filled, with S)"], "other_endings": [], "bonding": "shortest distance across 2.00 Å (Hf–O, the film's atom first); contacts within 1.17 times their covalent radii and 0.7 Å of both atoms' shortest: Hf–O 9.6 per nm² at 2.00–2.27 Å, Hf–Bi 1.2 per nm² at 2.80 Å", "structure": {"cell_A": [[3.476, 6.021, 0.0], [-10.429, 6.021, 0.0], [0.0, 0.0, 44.8]], "symbols": "Bi O O O O P P O O O O Bi Bi O O O O P P O O O O Bi Bi O O O O P P O O O O Bi Bi O O O O P P O O O O Bi Bi O O O O P P O O O O Bi Bi O O O O P P O O O O Bi Bi O O O O P P O O O O Bi Bi O O O O P P O O O O Bi Bi O O O O P P O O O O Bi S Hf Hf Hf Hf S S Hf Hf Hf Hf S S Hf Hf Hf Hf S S Hf Hf Hf Hf S S Hf Hf Hf Hf S S Hf Hf Hf Hf S S Hf Hf Hf Hf S S Hf Hf Hf Hf S", "substrate_atoms": 108, "positions_from_the_learned_potential_A": [[1.59, 2.76, 7.11], [-0.49, 3.24, 6.94], [-4.48, 10.32, 7.17], [-3.02, 3.4, 6.92], [-6.99, 9.99, 7.12], [-1.83, 3.4, 7.78], [-5.7, 9.85, 7.97], [-1.62, 4.7, 8.67], [-5.65, 10.85, 9.2], [-1.83, 2.28, 8.89], [-5.62, 8.47, 8.64], [-0.02, 6.12, 8.97], [-7.05, 5.59, 8.85], [1.3, 3.93, 8.99], [-5.78, 3.88, 9.08], [-1.61, 7.52, 9.11], [-8.64, 7.62, 8.99], [1.5, 2.76, 10.01], [-1.98, 8.72, 9.98], [0.31, 2.48, 10.89], [-3.16, 8.36, 10.9], [-4.31, 3.04, 10.97], [-7.77, 9.04, 10.96], [-1.86, 3.18, 10.98], [-5.29, 9.07, 11.02], [-0.39, 5.38, 11.02], [-7.43, 5.24, 11.1], [1.34, 7.03, 11.3], [-5.66, 6.91, 11.22], [0.47, 6.07, 12.12], [-6.53, 6.01, 12.1], [1.29, 5.07, 12.95], [-5.66, 5.07, 12.95], [-0.44, 6.77, 13.13], [-7.4, 6.77, 13.13], [1.67, 2.89, 13.18], [-1.81, 8.91, 13.18], [-0.87, 3.0, 13.23], [-4.34, 9.02, 13.23], [-3.2, 3.65, 13.41], [-6.68, 9.67, 13.41], [-1.95, 3.38, 14.26], [-5.43, 9.4, 14.26], [-1.56, 4.6, 15.1], [-5.04, 10.62, 15.1], [-2.17, 2.25, 15.28], [-5.64, 8.27, 15.28], [0.14, 6.02, 15.33], [-6.81, 6.02, 15.33], [1.31, 3.77, 15.38], [-5.64, 3.77, 15.38], [-1.56, 7.44, 15.56], [-8.52, 7.44, 15.56], [1.53, 2.65, 16.4], [-1.95, 8.67, 16.4], [0.27, 2.37, 17.24], [-3.2, 8.39, 17.24], [-4.34, 3.02, 17.43], [-7.82, 9.04, 17.43], [-1.81, 3.14, 17.48], [-5.29, 9.16, 17.48], [-0.44, 5.27, 17.52], [-7.4, 5.27, 17.52], [1.29, 6.97, 17.71], [-5.66, 6.97, 17.71], [0.42, 6.02, 18.55], [-6.53, 6.02, 18.55], [1.29, 5.07, 19.39], [-5.66, 5.07, 19.39], [-0.44, 6.77, 19.58], [-7.4, 6.77, 19.58], [1.67, 2.89, 19.62], [-1.81, 8.91, 19.62], [-0.87, 3.0, 19.67], [-4.34, 9.02, 19.67], [-3.2, 3.65, 19.86], [-6.68, 9.67, 19.86], [-1.97, 3.3, 20.67], [-5.44, 9.35, 20.69], [-1.6, 4.44, 21.71], [-5.03, 10.53, 21.61], [-2.18, 2.15, 21.71], [-5.67, 8.17, 21.68], [0.05, 6.07, 21.68], [-6.83, 5.99, 21.63], [1.38, 3.79, 21.87], [-5.4, 3.94, 21.72], [-1.61, 7.55, 21.86], [-8.63, 7.39, 21.86], [-8.94, 8.58, 22.8], [-1.84, 8.82, 22.78], [0.12, 2.34, 23.49], [-3.12, 8.76, 23.57], [-4.08, 2.99, 23.69], [-7.83, 8.72, 23.84], [-1.85, 3.23, 23.72], [-5.55, 9.08, 23.86], [-0.65, 6.0, 23.89], [-7.94, 4.63, 25.41], [1.28, 6.86, 25.38], [-6.14, 5.87, 24.13], [-0.05, 6.07, 25.29], [-6.5, 5.21, 25.41], [0.12, 4.59, 25.69], [-5.44, 4.41, 26.18], [-1.02, 6.71, 26.32], [-6.84, 6.23, 26.67], [-4.17, 7.61, 26.15], [-4.1, 4.49, 37.88], [-3.49, 2.13, 36.89], [-6.45, 3.84, 36.9], [1.17, 5.46, 35.98], [-5.89, 9.54, 35.99], [-4.97, 2.98, 34.98], [-10.18, 5.99, 35.35], [-2.54, 3.59, 34.09], [-5.67, 5.39, 34.09], [-1.3, 0.87, 33.26], [-8.64, 5.1, 33.25], [-4.1, 4.49, 32.22], [-9.32, 7.5, 32.3], [-3.41, 2.1, 31.29], [-6.52, 3.9, 31.32], [1.25, 5.43, 30.29], [-6.04, 9.63, 30.46], [-4.99, 3.01, 29.24], [-10.19, 5.99, 29.44], [-2.41, 3.48, 28.67], [-5.55, 5.38, 28.21], [-1.23, 0.85, 27.38], [-8.69, 5.15, 27.42], [-7.47, 10.45, 26.54], [-2.36, 7.5, 37.88], [-1.75, 5.14, 36.89], [-4.71, 6.85, 36.9], [-0.57, 2.45, 35.98], [-7.63, 6.53, 35.99], [-3.23, 6.0, 34.98], [-8.45, 9.01, 35.35], [-0.8, 6.6, 34.09], [-3.93, 8.4, 34.09], [0.43, 3.88, 33.26], [-6.9, 8.11, 33.25], [-2.37, 7.5, 32.22], [-7.58, 10.51, 32.3], [-1.67, 5.08, 31.29], [-4.79, 6.88, 31.31], [-0.43, 2.34, 30.43], [-7.72, 6.56, 30.33], [-3.22, 5.97, 29.31], [-8.42, 9.0, 29.5], [-0.88, 6.65, 28.35], [-4.0, 8.46, 28.74], [0.47, 3.77, 27.53], [-6.99, 8.17, 27.53], [-9.37, 7.53, 26.52]], "relaxed_positions_A": [[1.59, 2.76, 7.11], [-0.49, 3.24, 6.94], [-4.48, 10.32, 7.17], [-3.02, 3.4, 6.92], [-6.99, 9.99, 7.12], [-1.83, 3.4, 7.78], [-5.7, 9.85, 7.97], [-1.62, 4.7, 8.67], [-5.65, 10.85, 9.2], [-1.83, 2.28, 8.89], [-5.62, 8.47, 8.64], [-0.02, 6.12, 8.97], [-7.05, 5.59, 8.85], [1.3, 3.93, 8.99], [-5.78, 3.88, 9.08], [-1.61, 7.52, 9.11], [-8.64, 7.62, 8.99], [1.5, 2.76, 10.01], [-1.98, 8.72, 9.98], [0.31, 2.48, 10.89], [-3.16, 8.36, 10.9], [-4.31, 3.04, 10.97], [-7.77, 9.04, 10.96], [-1.86, 3.18, 10.98], [-5.29, 9.07, 11.02], [-0.39, 5.38, 11.02], [-7.43, 5.24, 11.1], [1.34, 7.03, 11.3], [-5.66, 6.91, 11.22], [0.47, 6.07, 12.12], [-6.53, 6.01, 12.1], [1.29, 5.07, 12.95], [-5.66, 5.07, 12.95], [-0.44, 6.77, 13.13], [-7.4, 6.77, 13.13], [1.67, 2.89, 13.18], [-1.81, 8.91, 13.18], [-0.87, 3.0, 13.23], [-4.34, 9.02, 13.23], [-3.2, 3.65, 13.41], [-6.68, 9.67, 13.41], [-1.95, 3.38, 14.26], [-5.43, 9.4, 14.26], [-1.56, 4.6, 15.1], [-5.04, 10.62, 15.1], [-2.17, 2.25, 15.28], [-5.64, 8.27, 15.28], [0.14, 6.02, 15.33], [-6.81, 6.02, 15.33], [1.31, 3.77, 15.38], [-5.64, 3.77, 15.38], [-1.56, 7.44, 15.56], [-8.52, 7.44, 15.56], [1.53, 2.65, 16.4], [-1.95, 8.67, 16.4], [0.27, 2.37, 17.24], [-3.2, 8.39, 17.24], [-4.34, 3.02, 17.43], [-7.82, 9.04, 17.43], [-1.81, 3.14, 17.48], [-5.29, 9.16, 17.48], [-0.44, 5.27, 17.52], [-7.4, 5.27, 17.52], [1.29, 6.97, 17.71], [-5.66, 6.97, 17.71], [0.42, 6.02, 18.55], [-6.53, 6.02, 18.55], [1.29, 5.07, 19.39], [-5.66, 5.07, 19.39], [-0.44, 6.77, 19.58], [-7.4, 6.77, 19.58], [1.67, 2.89, 19.62], [-1.81, 8.91, 19.62], [-0.87, 3.0, 19.67], [-4.34, 9.02, 19.67], [-3.2, 3.65, 19.86], [-6.68, 9.67, 19.86], [-1.96, 3.34, 20.7], [-5.43, 9.37, 20.71], [-1.59, 4.52, 21.64], [-5.0, 10.58, 21.55], [-2.19, 2.19, 21.73], [-5.73, 8.25, 21.74], [0.04, 6.09, 21.7], [-6.8, 6.0, 21.68], [1.37, 3.67, 21.87], [-5.37, 3.92, 21.72], [-1.62, 7.55, 21.83], [-8.7, 7.25, 21.86], [-9.03, 8.44, 22.79], [-1.83, 8.8, 22.78], [0.05, 2.19, 23.48], [-3.1, 8.79, 23.58], [-4.06, 2.93, 23.69], [-7.95, 8.52, 23.88], [-1.87, 3.17, 23.89], [-5.91, 9.34, 23.94], [-0.71, 5.99, 23.82], [-7.8, 4.65, 25.33], [1.3, 6.92, 25.19], [-6.03, 5.9, 24.02], [-0.03, 6.1, 25.17], [-6.38, 5.27, 25.32], [0.25, 4.64, 25.57], [-5.27, 4.53, 26.09], [-0.99, 6.74, 26.19], [-6.74, 6.29, 26.55], [-4.06, 7.78, 25.9], [-4.04, 4.52, 37.75], [-3.43, 2.15, 36.76], [-6.39, 3.87, 36.77], [1.23, 5.49, 35.85], [-5.83, 9.56, 35.86], [-4.91, 3.01, 34.85], [-10.13, 6.02, 35.22], [-2.48, 3.61, 33.96], [-5.61, 5.42, 33.96], [-1.25, 0.89, 33.13], [-8.58, 5.13, 33.12], [-4.05, 4.51, 32.09], [-9.26, 7.52, 32.16], [-3.36, 2.11, 31.16], [-6.47, 3.92, 31.17], [1.33, 5.45, 30.22], [-5.99, 9.68, 30.34], [-4.91, 3.02, 29.12], [-10.16, 6.03, 29.29], [-2.37, 3.5, 28.48], [-5.5, 5.39, 28.1], [-1.2, 0.95, 27.22], [-8.56, 5.17, 27.33], [-7.33, 10.46, 26.37], [-2.3, 7.53, 37.75], [-1.69, 5.16, 36.76], [-4.65, 6.88, 36.77], [-0.51, 2.48, 35.85], [-7.57, 6.55, 35.86], [-3.18, 6.02, 34.85], [-8.39, 9.03, 35.22], [-0.74, 6.62, 33.96], [-3.87, 8.43, 33.96], [0.49, 3.9, 33.13], [-6.84, 8.14, 33.12], [-2.31, 7.53, 32.09], [-7.52, 10.54, 32.16], [-1.6, 5.11, 31.14], [-4.73, 6.89, 31.16], [-0.38, 2.37, 30.34], [-7.67, 6.61, 30.25], [-3.17, 5.99, 29.14], [-8.39, 9.04, 29.35], [-0.83, 6.68, 28.18], [-3.96, 8.48, 28.61], [0.47, 3.79, 27.4], [-6.88, 8.21, 27.44], [-9.31, 7.55, 26.46]], "largest_force_eV_per_A": 0.165}, "notes_on_the_results": {"warnings": ["BiPO₄'s bare levels, and so the dipole, are those of its partly filled plane, and may be far from a real surface's. So may the line-up, where the crystals hardly bond.", "The joined cell has rearranged, moving an atom of Bi in BiPO₄ by 2.5 Å, and another search could end elsewhere.", "The crystals have begun to react or mix, and the values include that. These atoms have lost at least half of their shortest bonds to their own crystal, and are bonded to the other: 1 Bi of BiPO₄ (from O to Hf).", "Alone, the slab of BiPO₄ has rearranged, moving an atom of O by 2.3 Å. Its bare levels are that slab's, and the work is measured against it.", "The comparison with measurements had no search of the whole zone, and took every spin–orbit shift from r²SCAN, so it doesn't test how the edges of BiPO₄ are found here."]}, "run_times": ["structure search with the learned potential PET-MAD and D3 (156 atoms): 934 s on 16 vCPUs (AMD EPYC).", "r²SCAN+rVV10 potentials and edges of a bulk crystal in our DFT code (18 atoms): 7 s on 16 vCPUs (AMD EPYC).", "HSE06 band edges of a bulk crystal in our DFT code (18 atoms): 23 s on 16 vCPUs (AMD EPYC).", "r²SCAN+rVV10 relaxation of a slab in our DFT code, 3 runs (48 to 156 atoms): 88 to 1,500 s each on 16 vCPUs (Intel Xeon).", "r²SCAN+rVV10 single point of a slab in our DFT code (156 atoms): 527 s on 60 vCPUs (Intel Xeon).", "r²SCAN+rVV10 single point of a slab in our DFT code, 2 runs (48 to 108 atoms): 129 to 180 s each on 16 vCPUs (Intel Xeon).", "HSE06 band edges of BiPO₄, at listed points and over the zone, in our DFT code (18 atoms): 28 s on 16 vCPUs (AMD EPYC).", "HSE06 band edges of BiPO₄ over the zone, without and with spin–orbit coupling, each started from r²SCAN, in our DFT code (18 atoms): 442 s on 16 vCPUs (Intel Xeon)."]}